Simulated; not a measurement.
{"series": "Ordered monolayers: R = octyl; bare Re(0001); 5.08 molecules per nm²", "what_changes": "the head", "about": "These values are gathered from the members' own records, and the series may have further members that aren't given here. A pair of members is compared in the methods that have both. The methods disagree on it if two put it in opposite orders, each by more than any stated margin, and it's otherwise too close to tell if one is within that margin. Signs are counted likewise. A percentage is null where the mean size is within the margin. Agreement between methods doesn't show that they're right.", "quantities": [{"quantity": "the energy of the equation, per molecule, in eV", "methods_and_checks": ["Plane-wave PAW DFT in VASP 6.6.1, at 0 K with no vibrations. rev-vdW-DF2 relaxed the structures, and r²SCAN+rVV10, optB88-vdW and BEEF-vdW are single points on those. These calculations missed our marks against measured monolayers, as their changes of work function are off by 69 to 87%, mostly too negative, and their energies are unchecked. A second, harder search of 55 random layers found a packing over 0.1 eV lower for 3 of them, by up to 0.3 eV (16%). It moved their changes of work function, which depend strongly on the packing, by about 0.14 eV (12%) on average, and by up to 1.6 eV."], "members": [{"member": "R–COOH → RCOO* + ½ H₂", "rev-vdW-DF2": -2.05, "r²SCAN+rVV10": -2.18, "optB88-vdW": -2.4, "BEEF-vdW": -1.65}, {"member": "R–NH₂ → RNH₂*", "rev-vdW-DF2": -1.5, "r²SCAN+rVV10": -1.58, "optB88-vdW": -1.74, "BEEF-vdW": -0.97}, {"member": "R–PO(OH)₂ → RPO₃H* + ½ H₂", "rev-vdW-DF2": -2.9, "r²SCAN+rVV10": -3.19, "optB88-vdW": -3.23, "BEEF-vdW": -2.05}, {"member": "R–SH → RS* + ½ H₂", "rev-vdW-DF2": -2.53, "r²SCAN+rVV10": -2.64, "optB88-vdW": -2.69, "BEEF-vdW": -2.04}], "agreement": {"margin": 0.1, "all methods": {"on_each_member's_sign": {"agree": 4, "disagree": 0}, "on_each_pair's_order": {"agree": 5, "disagree": 0, "too_close_to_tell": 1}}, "r²SCAN+rVV10 against rev-vdW-DF2": {"on_each_member's_sign": {"agree": 4, "disagree": 0}, "on_each_pair's_order": {"agree": 6, "disagree": 0}, "mean_difference": -0.153, "mean_absolute_difference_as_percent_of_the_mean_size": 6.8, "mean_absolute_difference_in_changes_between_members_as_percent_of_their_mean_size": 13.9}, "optB88-vdW against rev-vdW-DF2": {"on_each_member's_sign": {"agree": 4, "disagree": 0}, "on_each_pair's_order": {"agree": 6, "disagree": 0}, "mean_difference": -0.27, "mean_absolute_difference_as_percent_of_the_mean_size": 12.0, "mean_absolute_difference_in_changes_between_members_as_percent_of_their_mean_size": 14.1}, "BEEF-vdW against rev-vdW-DF2": {"on_each_member's_sign": {"agree": 4, "disagree": 0}, "on_each_pair's_order": {"agree": 5, "disagree": 0, "too_close_to_tell": 1}, "mean_difference": 0.567, "mean_absolute_difference_as_percent_of_the_mean_size": 25.3, "mean_absolute_difference_in_changes_between_members_as_percent_of_their_mean_size": 29.7}}}, {"quantity": "the change of work function, in eV", "methods_and_checks": ["Plane-wave PAW DFT in VASP 6.6.1, at 0 K with no vibrations. rev-vdW-DF2 relaxed the structures, and r²SCAN+rVV10, optB88-vdW and BEEF-vdW are single points on those. These calculations missed our marks against measured monolayers, as their changes of work function are off by 69 to 87%, mostly too negative, and their energies are unchecked. A second, harder search of 55 random layers found a packing over 0.1 eV lower for 3 of them, by up to 0.3 eV (16%). It moved their changes of work function, which depend strongly on the packing, by about 0.14 eV (12%) on average, and by up to 1.6 eV."], "members": [{"member": "R–COOH → RCOO* + ½ H₂", "rev-vdW-DF2": -1.85, "r²SCAN+rVV10": -1.92, "optB88-vdW": -1.77, "BEEF-vdW": -1.67}, {"member": "R–NH₂ → RNH₂*", "rev-vdW-DF2": -3.07, "r²SCAN+rVV10": -3.21, "optB88-vdW": -3.07, "BEEF-vdW": -3.04}, {"member": "R–PO(OH)₂ → RPO₃H* + ½ H₂", "rev-vdW-DF2": -2.76, "r²SCAN+rVV10": -2.78, "optB88-vdW": -2.7, "BEEF-vdW": -2.59}, {"member": "R–SH → RS* + ½ H₂", "rev-vdW-DF2": -1.74, "r²SCAN+rVV10": -1.77, "optB88-vdW": -1.67, "BEEF-vdW": -1.58}], "agreement": {"margin": 0.3, "all methods": {"on_each_member's_sign": {"agree": 4, "disagree": 0}, "on_each_pair's_order": {"agree": 5, "disagree": 0, "too_close_to_tell": 1}}, "r²SCAN+rVV10 against rev-vdW-DF2": {"on_each_member's_sign": {"agree": 4, "disagree": 0}, "on_each_pair's_order": {"agree": 5, "disagree": 0, "too_close_to_tell": 1}, "mean_difference": -0.065, "mean_absolute_difference_as_percent_of_the_mean_size": 2.8, "mean_absolute_difference_in_changes_between_members_as_percent_of_their_mean_size": 8.2}, "optB88-vdW against rev-vdW-DF2": {"on_each_member's_sign": {"agree": 4, "disagree": 0}, "on_each_pair's_order": {"agree": 5, "disagree": 0, "too_close_to_tell": 1}, "mean_difference": 0.0525, "mean_absolute_difference_as_percent_of_the_mean_size": 2.2, "mean_absolute_difference_in_changes_between_members_as_percent_of_their_mean_size": 5.1}, "BEEF-vdW against rev-vdW-DF2": {"on_each_member's_sign": {"agree": 4, "disagree": 0}, "on_each_pair's_order": {"agree": 5, "disagree": 0, "too_close_to_tell": 1}, "mean_difference": 0.135, "mean_absolute_difference_as_percent_of_the_mean_size": 5.7, "mean_absolute_difference_in_changes_between_members_as_percent_of_their_mean_size": 9.4}}}]}